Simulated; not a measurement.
{"reaction": "Al(NH2)2F + NH3 → Al(NH2)3 + HF", "what": "Protolysis in the gas: the NH2 of NH3 takes the place of F on Al, and that leaves with its H.", "about": "One reaction of two uncharged molecules in the gas. The first is a precursor for atomic layer or chemical vapour deposition, a fragment of one or the product of its earlier exchanges, and the other a co-reactant, etchant, by-product or radical that it may meet. Such reactions run where doses overlap, and are only analogues of those on a surface. The reaction was listed by rule, so the same pair may react faster in another way, and its molecules may never have been made. Each is taken as a monomer, though some, such as BH3 and many of Al's, dimerise. Formulas show which atoms are joined, and no multiple bonds.", "method": {"program": "PySCF 2.15.1, in Gaussian basis sets with density fitting. Elements beyond Kr have scalar-relativistic core potentials, and lighter ones no relativity.", "search": "The learned potential OrbMol-v2 searched each molecule's shapes, conformers and spins. It sought the path from random guesses with the bonds half made, and by drawing the free molecules together, and followed each saddle down on both sides. Isomers of one complex are taken to interconvert freely.", "structures": "The lowest few forms of each molecule and the lowest path's saddles were relaxed in ωB97X-D3(BJ), in def2-TZVP with def2-SVP on C and H. So were that path's intermediates, and the reactants' complex and the deepest one where the potential binds them by over 34 kJ/mol, in one whole spin. That functional also gave the harmonic vibrations (by finite differences), the dipoles, the Mayer bond orders and the Hirshfeld charges, whose free atoms are spherical, spin-restricted Hartree–Fock ones.", "energies": "Single points on those structures in def2-TZVPD, with no counterpoise correction. ωB97M-V is the main method, and each molecule has the spin that is lowest in it. Open shells are unrestricted, and so is a singlet saddle, pair's complex or molecule with a partly filled d shell, where ωB97X-D3(BJ) finds that lower. Those states were tested for stability only in that functional, from which the others start. The d⁰ molecules of Cr, Ru and Os were tested too, unless a doubt says otherwise, but are taken as open shells only where all four functionals prefer that by 8 kJ/mol or more, since exact exchange favours it. Other singlet molecules are restricted and untested. r²SCAN has no exact exchange, and usually puts barriers too low. Spin–orbit coupling is left out, but for the levels of free O, OH and halogen atoms, which are from separate first-order PBE0 runs in our DFT code.", "CCSD(T)": "On restricted Hartree–Fock orbitals with a frozen core, in def2-TZVPP, plus MP2's change on going to def2-QZVPP. It isn't extrapolated to a complete basis. Transition metals' outer s and p shells, and the d shells of Ga to Br and In to I, are correlated in these valence bases with no counterpoise correction, which overbinds their saddles and complexes (by up to 26 kJ/mol, or 39%, in a few tests in MP2).", "thermal_terms": "Ideal gases at 1 bar, of rigid rotors with unscaled harmonic vibrations, each in one conformer. The entropy of modes under about 100 cm⁻¹ is damped by Grimme's formula. All the methods share these terms.", "rates": "Transition-state theory from the free reactants over each saddle, with Eckart's tunnelling. That is in series with their meeting, as hard spheres 5 Å across, and with the products' parting, by detailed balance with such a meeting (or for a single product, with its falling apart at kT/h). They're forward rates, in the limit of high pressure, with any complex in a steady state. An error of 10 kJ/mol changes one eightfold at 300 °C. The shared entropies' error can be tenfold too, and isn't in the spread."}, "known_errors": ["Against measurements on small molecules, ωB97M-V missed three of our five marks. Its reaction enthalpies are off by 7 kJ/mol on average (8%) in 27 cases with no transition metal, which passed, and by 20 (24%) in 14 with one, which missed. Its 16 rates of abstraction are off threefold on average, which passed. Its 12 other rates are off twentyfold, and their changes between like cases by 106%, which missed. The worst are its only two of transition metals: Ti(NMe2)4 with NH3 is ten million times too slow, for no known reason, and Fe(CO)4 with H2, which changes spin, 20,000 times too fast. Its 20 activation energies are off by 7 kJ/mol (42%), which missed. In that order CCSD(T), which lacks that Ti case, is off by 6%, 16%, elevenfold, eightfold and 21%. Four more cases have no calculated rate. Nearly all the rates are of silanes and germanes, and none is of Mo, W, Ru, Rh or Ir, nor of an exchange between centres, a silylation, an addition to an oxo or a transfer of O.", "In 47 random cases with a rate, most of them small, a separate search from other random starts gave one over ten times higher in 1 (2%), by 300,000 times, and over ten times lower in 2.", "DFT refines only the potential's lowest saddle for a stage, unless that fails. "], "molecules": {"Al(NH2)2F": {"spin": "singlet", "reacting_bonds": ["Al–F 1.66 Å, order 1.07"], "charges_e": ["Al +0.67"], "dipole_D": 2.38, "symmetry_number": 2}, "NH3": {"spin": "singlet", "reacting_bonds": ["H–N 1.01 Å, order 1.00"], "dipole_D": 1.7, "symmetry_number": 3}, "Al(NH2)3": {"spin": "singlet", "reacting_bonds": ["Al–N 1.77 Å, order 1.17"], "charges_e": ["Al +0.60"], "dipole_D": 0.0, "symmetry_number": 6}, "HF": {"spin": "singlet", "reacting_bonds": ["H–F 0.93 Å, order 0.97"], "dipole_D": 1.9, "symmetry_number": 1}}, "reaction_enthalpy_at_298_K_kJ_mol": {"ωB97M-V": 102.5, "PW6B95-D3(BJ)": 104.9, "PBE0-D3(BJ)": 100.3, "r²SCAN-D4": 106.5, "CCSD(T)": 103.3, "range": "6.2 kJ/mol, 6% of their mean size", "signs": "agree"}, "of_which_zero_point_kJ_mol": -7.3, "reaction_entropy_at_298_K_J_mol_K": -4.9, "ωB97M-V_reaction_free_energy_at_1_bar_kJ_mol": {"100 °C": 104.5, "200 °C": 105.0, "300 °C": 105.2, "400 °C": 105.4}, "paths": [{"whole_spin": "singlet", "tries": 76, "path": "The lowest found. A lower one may exist.", "stages": [{"no_barrier": "On the potential the free products can fall together into the reactants' complex with no barrier. ωB97X-D3(BJ) single points at 19 places on that approach, from +0 to -228 kJ/mol over those molecules in their lowest spins, show none over 4 kJ/mol, though one between two of them wouldn't show, and that functional and basis tend to bind more than ωB97M-V does."}], "lowest_complexes_found": [{"what": "the reactants' complex", "enthalpy_over_the_free_reactants_at_298_K_kJ_mol": {"ωB97M-V": -100.8, "PW6B95-D3(BJ)": -99.2, "PBE0-D3(BJ)": -103.3, "r²SCAN-D4": -103.4, "range": "4.2 kJ/mol, 4% of their mean size", "signs": "agree"}, "entropy_at_298_K_J_mol_K": -120.7, "parting": ["Al–F 1.69 Å, order 1.02", "H–N 1.02 Å, order 0.96"], "forming": ["Al–N 2.04 Å, order 0.53", "H–F 2.68 Å, order 0.00"], "charge_on_the_first_reactants_atoms_e": -0.31}]}], "rates": {"no_saddle": "The methods enter only by the reaction's free energy, so their agreement says nothing of the rate's error.", "°C": [100, 200, 300, 400], "log10_rate_constant_cm3_per_molecule_and_s": {"ωB97M-V": [-23.9, -20.8, -18.8, -17.3], "PW6B95-D3(BJ)": [-24.2, -21.1, -19.0, -17.5], "PBE0-D3(BJ)": [-23.6, -20.5, -18.6, -17.1], "r²SCAN-D4": [-24.4, -21.2, -19.1, -17.6], "CCSD(T)": [-24.0, -20.9, -18.8, -17.4], "range": [0.8, 0.7, 0.5, 0.5]}, "ωB97M-V_log10_chance_per_collision": [-14.7, -11.6, -9.6, -8.2], "ωB97M-V_limited_at_300_°C_by": "the products' parting, so this is only a ceiling, and the need to line up can make the real rate far lower"}, "run_times": ["search over shapes, conformers and spins, with the learned potential OrbMol-v2, 4 runs (2 to 10 atoms): 12 to 32 s each on 4 vCPUs (AMD EPYC).", "ωB97X-D3(BJ) relaxations and vibrations, and single points in four functionals, in PySCF, 3 runs (2 to 8 atoms): 10 to 184 s each on 4 vCPUs (AMD EPYC).", "ωB97X-D3(BJ) relaxations and vibrations, and single points in four functionals, in PySCF (10 atoms): 119 s on 8 vCPUs (AMD EPYC).", "search for a reaction's path, with the learned potential OrbMol-v2 (12 atoms): 271 s on 16 vCPUs (AMD EPYC).", "ωB97X-D3(BJ) single points along a path, in PySCF (12 atoms): 79 s on 8 vCPUs (AMD EPYC).", "ωB97X-D3(BJ) relaxation of a complex, its vibrations, and single points in four functionals, in PySCF (12 atoms): 250 s on 8 vCPUs (AMD EPYC).", "CCSD(T) in a triple-zeta basis, and MP2 in that and a quadruple-zeta one, in PySCF, 2 runs (8 to 10 atoms): 90 to 206 s each on 8 vCPUs (AMD EPYC, Intel Xeon).", "CCSD(T) in a triple-zeta basis, and MP2 in that and a quadruple-zeta one, in PySCF, 2 runs (2 to 4 atoms): 4 to 8 s each on 4 vCPUs (AMD EPYC)."]}